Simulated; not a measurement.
{"formula": "K2AuTaSe4", "space_group": "Fddd", "property": "Bader charges", "method": {"name": "r²SCAN+rVV10, with Bader's analysis of the density", "program": "our DFT code", "known_error": "In our tests on over 100 crystals, our DFT code's and VASP's mean charges of an element differed by 0.01 e in the median, and by about 0.3 e at most, in perchlorates, where our DFT code's match a calculation with all the electrons."}, "notes": ["A Bader charge is not an oxidation state: in a salt it's usually smaller, and in an alloy it also counts how the atoms share the space.", "Our own script averages the atoms' charges, and gives any maximum of the density on a bond between two like atoms of a non-metal or metalloid to those atoms.", "The values leave out spin–orbit coupling.", "The remaining notes are on the crystal's structure and ground state.", "The gap in r²SCAN+rVV10 is typically 20 to 30% too narrow, by our tests."], "values": {"mean_charges_e": {"K": 0.83, "Au": -0.14, "Ta": 1.76, "Se": -0.82}, "mean_basin_volumes_Å3": {"K": 22.5, "Au": 26.6, "Ta": 15.3, "Se": 37.0}}, "structure": {"origin_choice": 2, "cell": {"a": 5.933, "b": 13.489, "c": 23.48}, "sites": [["K", "16g", 0.125, 0.125, 0.4423], ["Au", "8a", 0.125, 0.125, 0.125], ["Ta", "8b", 0.125, 0.125, 0.625], ["Se", "32h", 0.0965, 0.2676, 0.9356]], "relaxed_in": "r²SCAN+rVV10", "starting_structure": "a guess, made by putting other elements into another crystal's structure, and relaxing or resizing it with learned potentials"}, "ground_state": {"method": "r²SCAN+rVV10", "program": "our DFT code", "energy_above_hull_meV_per_atom": 2, "magnetic_order": "none"}, "run_times": {"this_property": ["Our DFT code, r²SCAN+rVV10 single point with Bader charges (16 atoms, 120 k-points): 29 s on 16 vCPUs (Intel Xeon)."]}}